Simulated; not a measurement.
{"series": "Adsorption of Hhfac on monoclinic HfO₂(001)", "what_changes": "how the surface is ended", "about": "These values are gathered from the members' own records, and the series may have further members that aren't given here. A pair of members is compared in the methods that have both. The methods disagree on it if two put it in opposite orders, each by more than any stated margin, and it's otherwise too close to tell if one is within that margin. Signs are counted likewise. A percentage is null where the mean size is within the margin. Agreement between methods doesn't show that they're right.", "quantities": [{"quantity": "adsorption energy, in eV", "methods_and_checks": ["Plane-wave PAW DFT, with one adsorbate in a periodic slab's cell. A learned potential proposed the poses, r²SCAN+rVV10 relaxed the best, and the other functionals took its lowest structure, which they relaxed again on metals and left as it was elsewhere, so another form may be lower in them. Each value is for the lowest structure found in which the adsorbate stays whole, counted from the clean slab and the free adsorbate, and is negative for binding. A member that reacted in every start, or in effect in its lowest structure, is missing. Reactions weren't searched for and no barrier was calculated, so a member with no remark on a lower product may be only metastable too. Members can also differ in their cell, as each one's coverage shows, and unlike surfaces in their slab's thickness and in how fully they're ended."], "members": [{"member": "bare monoclinic HfO₂(001)", "note": "0.9 per nm²; O bonded to the surface's Hf at 2.16 Å, hydrogen-bonded, with 1 Hf–O bond of the slab opened; counted from a metastable form of the clean slab; the search also met a lower product of a reaction, at -4.32 eV in r²SCAN+rVV10; its class is unchecked against measurements", "r²SCAN+rVV10": -3.51, "rev-vdW-DF2": -2.76, "RPBE-D3": -1.91, "HSE06-D3": -3.36, "ωB97M-V": -3.69}, {"member": "fluorinated monoclinic HfO₂(001), with 7.6 bridging F per nm²", "note": "0.9 per nm²; O bonded to the surface's Hf at 2.06 Å; counted from a metastable form of the clean slab; the search also met a lower product of a reaction, at -1.77 eV in r²SCAN+rVV10; its class is unchecked against measurements", "r²SCAN+rVV10": -1.38, "rev-vdW-DF2": -0.8, "RPBE-D3": -0.18, "HSE06-D3": -1.14, "ωB97M-V": -1.58}, {"member": "aminated monoclinic HfO₂(001), with 3.8 bridging NH₂ and 3.8 bridging OH per nm²", "note": "0.9 per nm²; O bonded to the surface's Hf at 2.16 Å, with 1 Hf–N bond of the slab opened; counted from a metastable form of the clean slab; the search also met a lower product of a reaction, at -1.52 eV in r²SCAN+rVV10; its class is unchecked against measurements", "r²SCAN+rVV10": -1.15, "rev-vdW-DF2": -0.88, "RPBE-D3": -0.74, "HSE06-D3": -1.18, "ωB97M-V": -1.34}, {"member": "hydroxylated monoclinic HfO₂(001), with 7.6 bridging OH per nm²", "note": "0.9 per nm²; O bonded to the surface's Hf at 2.18 Å, hydrogen-bonded; the search also met a lower product of a reaction, at -1.64 eV in r²SCAN+rVV10; its class is unchecked against measurements", "r²SCAN+rVV10": -1.2, "rev-vdW-DF2": -0.68, "RPBE-D3": -0.13, "HSE06-D3": -1.07, "ωB97M-V": -1.41}], "agreement": {"margin": 0.05, "all methods": {"on_each_member's_sign": {"agree": 4, "disagree": 0}, "on_each_pair's_order": {"agree": 3, "disagree": 2, "too_close_to_tell": 1}}, "rev-vdW-DF2 against r²SCAN+rVV10": {"on_each_member's_sign": {"agree": 4, "disagree": 0}, "on_each_pair's_order": {"agree": 4, "disagree": 1, "too_close_to_tell": 1}, "mean_difference": 0.53, "mean_absolute_difference_as_percent_of_the_mean_size": 29.3, "mean_absolute_difference_in_changes_between_members_as_percent_of_their_mean_size": 20.7}, "RPBE-D3 against r²SCAN+rVV10": {"on_each_member's_sign": {"agree": 4, "disagree": 0}, "on_each_pair's_order": {"agree": 3, "disagree": 1, "too_close_to_tell": 2}, "mean_difference": 1.07, "mean_absolute_difference_as_percent_of_the_mean_size": 59.1, "mean_absolute_difference_in_changes_between_members_as_percent_of_their_mean_size": 51.0}, "HSE06-D3 against r²SCAN+rVV10": {"on_each_member's_sign": {"agree": 4, "disagree": 0}, "on_each_pair's_order": {"agree": 4, "disagree": 0, "too_close_to_tell": 2}, "mean_difference": 0.122, "mean_absolute_difference_as_percent_of_the_mean_size": 7.6, "mean_absolute_difference_in_changes_between_members_as_percent_of_their_mean_size": 11.4}, "ωB97M-V against r²SCAN+rVV10": {"on_each_member's_sign": {"agree": 4, "disagree": 0}, "on_each_pair's_order": {"agree": 5, "disagree": 0, "too_close_to_tell": 1}, "mean_difference": -0.195, "mean_absolute_difference_as_percent_of_the_mean_size": 10.8, "mean_absolute_difference_in_changes_between_members_as_percent_of_their_mean_size": 1.4}}}]}